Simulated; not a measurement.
{"reaction": "Rh(CH2CHCHCH2)Cp + HBr → Rh(CH2CHCHCH2)Br + CpH", "what": "Protolysis in the gas: the Br of HBr takes the place of Cp on Rh, and that leaves with its H.", "abbreviations": {"CpH": "cyclopentadiene, C5H6", "Cp": "cyclopentadienyl, C5H5", "CH2CHCHCH2": "butadiene"}, "about": "One reaction of two uncharged molecules in the gas. The first is a precursor for atomic layer or chemical vapour deposition, a fragment of one or the product of its earlier exchanges, and the other a co-reactant, etchant, by-product or radical that it may meet. Such reactions run where doses overlap, and are only analogues of those on a surface. The reaction was listed by rule, so the same pair may react faster in another way, and its molecules may never have been made. Each is taken as a monomer, though some, such as BH3 and many of Al's, dimerise. Formulas show which atoms are joined, and no multiple bonds.", "method": {"program": "PySCF 2.15.1, in Gaussian basis sets with density fitting. Elements beyond Kr have scalar-relativistic core potentials, and lighter ones no relativity.", "search": "The learned potential OrbMol-v2 searched each molecule's shapes, conformers and spins. It sought the path from random guesses with the bonds half made, and by drawing the free molecules together, and followed each saddle down on both sides. Isomers of one complex are taken to interconvert freely.", "structures": "The lowest few forms of each molecule and the lowest path's saddles were relaxed in ωB97X-D3(BJ), in def2-TZVP with def2-SVP on C and H. So were that path's intermediates, and the reactants' complex and the deepest one where the potential binds them by over 34 kJ/mol, in one whole spin. That functional also gave the harmonic vibrations (by finite differences), the dipoles, the Mayer bond orders and the Hirshfeld charges, whose free atoms are spherical, spin-restricted Hartree–Fock ones.", "energies": "Single points on those structures in def2-TZVPD, with no counterpoise correction. ωB97M-V is the main method, and each molecule has the spin that is lowest in it. Open shells are unrestricted, and so is a singlet saddle, pair's complex or molecule with a partly filled d shell, where ωB97X-D3(BJ) finds that lower. Those states were tested for stability only in that functional, from which the others start. The d⁰ molecules of Cr, Ru and Os were tested too, unless a doubt says otherwise, but are taken as open shells only where all four functionals prefer that by 8 kJ/mol or more, since exact exchange favours it. Other singlet molecules are restricted and untested. r²SCAN has no exact exchange, and usually puts barriers too low. Spin–orbit coupling is left out, but for the levels of free O, OH and halogen atoms, which are from separate first-order PBE0 runs in our DFT code.", "CCSD(T)": "On restricted Hartree–Fock orbitals with a frozen core, in def2-TZVPP, plus MP2's change on going to def2-QZVPP. It isn't extrapolated to a complete basis. Transition metals' outer s and p shells, and the d shells of Ga to Br and In to I, are correlated in these valence bases with no counterpoise correction, which overbinds their saddles and complexes (by up to 26 kJ/mol, or 39%, in a few tests in MP2).", "thermal_terms": "Ideal gases at 1 bar, of rigid rotors with unscaled harmonic vibrations, each in one conformer. The entropy of modes under about 100 cm⁻¹ is damped by Grimme's formula. All the methods share these terms.", "rates": "Transition-state theory from the free reactants over each saddle, with Eckart's tunnelling. That is in series with their meeting, as hard spheres 5 Å across, and with the products' parting, by detailed balance with such a meeting (or for a single product, with its falling apart at kT/h). They're forward rates, in the limit of high pressure, with any complex in a steady state. An error of 10 kJ/mol changes one eightfold at 300 °C. The shared entropies' error can be tenfold too, and isn't in the spread."}, "known_errors": ["Against measurements on small molecules, ωB97M-V missed three of our five marks. Its reaction enthalpies are off by 7 kJ/mol on average (8%) in 27 cases with no transition metal, which passed, and by 20 (24%) in 14 with one, which missed. Its 16 rates of abstraction are off threefold on average, which passed. Its 12 other rates are off twentyfold, and their changes between like cases by 106%, which missed. The worst are its only two of transition metals: Ti(NMe2)4 with NH3 is ten million times too slow, for no known reason, and Fe(CO)4 with H2, which changes spin, 20,000 times too fast. Its 20 activation energies are off by 7 kJ/mol (42%), which missed. In that order CCSD(T), which lacks that Ti case, is off by 6%, 16%, elevenfold, eightfold and 21%. Four more cases have no calculated rate. Nearly all the rates are of silanes and germanes, and none is of Mo, W, Ru, Rh or Ir, nor of an exchange between centres, a silylation, an addition to an oxo or a transfer of O.", "In 47 random cases with a rate, most of them small, a separate search from other random starts gave one over ten times higher in 1 (2%), by 300,000 times, and over ten times lower in 2.", "DFT refines only the potential's lowest saddle for a stage, unless that fails. "], "molecules": {"Rh(CH2CHCHCH2)Cp": {"spin": "singlet", "reacting_bonds": ["Rh–C 2.20 Å, order 0.41; summed over that group's 5 donor atoms, 1.89"], "charges_e": ["Rh +0.34"], "dipole_D": 0.78, "symmetry_number": 1}, "HBr": {"spin": "singlet", "reacting_bonds": ["H–Br 1.42 Å, order 0.99"], "dipole_D": 0.95, "symmetry_number": 1}, "Rh(CH2CHCHCH2)Br": {"spin": "singlet", "reacting_bonds": ["Rh–Br 2.37 Å, order 0.86"], "charges_e": ["Rh +0.31"], "dipole_D": 5.61, "symmetry_number": 1}, "CpH": {"spin": "singlet", "reacting_bonds": ["H–C 1.11 Å, order 0.92"], "dipole_D": 0.49, "symmetry_number": 2}}, "reaction_enthalpy_at_298_K_kJ_mol": {"ωB97M-V": 79.0, "PW6B95-D3(BJ)": 76.8, "PBE0-D3(BJ)": 73.7, "r²SCAN-D4": 73.6, "CCSD(T)": 87.1, "range": "13.5 kJ/mol, 17% of their mean size", "signs": "agree"}, "of_which_zero_point_kJ_mol": 7.7, "reaction_entropy_at_298_K_J_mol_K": 42.7, "ωB97M-V_reaction_free_energy_at_1_bar_kJ_mol": {"100 °C": 63.3, "200 °C": 59.6, "300 °C": 56.1, "400 °C": 52.8}, "paths": [{"whole_spin": "singlet", "tries": 224, "path": "The lowest found. A lower one may exist.", "stages": [{"saddle_between": "the reactants' complex and the products' complex, by descents on the potential, whose saddle is like this one", "imaginary_mode_cm-1": "214i", "enthalpy_over_the_free_reactants_at_298_K_kJ_mol": {"ωB97M-V": 79.2, "PW6B95-D3(BJ)": 74.3, "PBE0-D3(BJ)": 67.5, "r²SCAN-D4": 59.7, "range": "19.5 kJ/mol, 28% of their mean size", "signs": "agree"}, "of_which_zero_point_kJ_mol": 5.6, "entropy_at_298_K_J_mol_K": -150.7, "parting": ["Rh–C 2.20 Å, order 0.45; summed over that group's 5 donor atoms, 1.86", "H–Br 2.14 Å, order 0.28"], "forming": ["Rh–Br 3.63 Å, order 0.11", "H–C 1.21 Å, order 0.66"], "charge_on_the_first_reactants_atoms_e": 0.55, "structure_Å": "Rh 0.00 0.00 0.00; C -1.46 0.84 -1.32; H -2.50 0.52 -1.22; H -1.00 0.62 -2.29; C -0.98 1.83 -0.44; H -1.64 2.29 0.31; C 0.44 2.05 -0.35; H 0.82 2.67 0.47; C 1.29 1.26 -1.14; H 1.05 0.93 -2.16; H 2.36 1.27 -0.90; C -0.94 -1.86 0.71; H -1.92 -2.19 0.37; C 0.34 -2.24 0.04; H 0.52 -3.29 -0.24; C 1.36 -1.51 0.86; H 2.43 -1.52 0.65; C 0.74 -0.88 1.95; H 1.25 -0.30 2.72; C -0.68 -1.10 1.86; H -1.43 -0.72 2.55; Br 0.46 -1.61 -3.22; H 0.35 -1.82 -1.09"}], "lowest_complexes_found": [{"what": "the products' complex", "enthalpy_over_the_free_reactants_at_298_K_kJ_mol": {"ωB97M-V": -28.5, "PW6B95-D3(BJ)": -27.2, "PBE0-D3(BJ)": -36.0, "r²SCAN-D4": -44.3, "range": "17.1 kJ/mol, 50% of their mean size", "signs": "agree"}, "entropy_at_298_K_J_mol_K": -157.0, "parting": ["Rh–C 2.14 Å, order 0.50; summed over that group's 5 donor atoms, 2.23", "H–Br 2.65 Å, order 0.00"], "forming": ["Rh–Br 2.53 Å, order 0.73", "H–C 1.10 Å, order 0.94"], "charge_on_the_first_reactants_atoms_e": 0.33}]}], "rates": {"°C": [100, 200, 300, 400], "log10_rate_constant_cm3_per_molecule_and_s": {"ωB97M-V": [-25.4, -23.0, -21.3, -20.2], "PW6B95-D3(BJ)": [-24.7, -22.4, -20.9, -19.8], "PBE0-D3(BJ)": [-23.8, -21.7, -20.3, -19.3], "r²SCAN-D4": [-22.7, -20.8, -19.6, -18.7], "range": [2.7, 2.2, 1.7, 1.5]}, "ωB97M-V_log10_chance_per_collision": [-15.9, -13.5, -11.9, -10.8], "ωB97M-V_limited_at_300_°C_by": "a saddle", "ωB97M-V_tunnelling_factor_at_the_highest_saddle": [1.0, 1.0, 1.0, 1.0]}, "run_times": ["search over shapes, conformers and spins, with the learned potential OrbMol-v2, 4 runs (2 to 21 atoms): 14 to 123 s each on 4 vCPUs (AMD EPYC).", "ωB97X-D3(BJ) relaxations and vibrations, and single points in four functionals, in PySCF, 2 runs (12 to 21 atoms): 1,162 to 1,569 s each on 8 vCPUs (AMD EPYC).", "ωB97X-D3(BJ) relaxations and vibrations, and single points in four functionals, in PySCF, 2 runs (2 to 11 atoms): 10 to 154 s each on 4 vCPUs (AMD EPYC).", "search for a reaction's path, with the learned potential OrbMol-v2, 2 runs (23 atoms): 1,134 to 1,651 s each on 16 vCPUs (AMD EPYC).", "ωB97X-D3(BJ) saddle search and vibrations, and single points in four functionals, in PySCF (23 atoms): 2,919 s on 8 vCPUs (AMD EPYC).", "ωB97X-D3(BJ) relaxation of a complex, its vibrations, and single points in four functionals, in PySCF (23 atoms): 4,899 s on 8 vCPUs (AMD EPYC).", "CCSD(T) in a triple-zeta basis, and MP2 in that and a quadruple-zeta one, in PySCF (21 atoms): 12,589 s on 32 vCPUs (AMD EPYC).", "CCSD(T) in a triple-zeta basis, and MP2 in that and a quadruple-zeta one, in PySCF (2 atoms): 6 s on 4 vCPUs (AMD EPYC).", "CCSD(T) in a triple-zeta basis, and MP2 in that and a quadruple-zeta one, in PySCF (12 atoms): 2,518 s on 16 vCPUs (AMD EPYC).", "CCSD(T) in a triple-zeta basis, and MP2 in that and a quadruple-zeta one, in PySCF (11 atoms): 295 s on 8 vCPUs (AMD EPYC)."]}